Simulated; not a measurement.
{"material": "amorphous Si₉₂Ti₈ oxide", "family": "silicate, aluminate and oxynitride glasses", "design": {"Al": 0, "Mg": 0, "Sr": 0, "La": 0, "Y": 0, "Sc": 0, "Ta": 0, "Ti": 8, "nitrogen": 0}, "nominal_atomic_percent": {"Si": 30.67, "Ti": 2.67, "O": 66.67}, "method": "One small cell of this glass, which a learned potential quenched from the melt. r²SCAN in the DFT code relaxed the atoms without spin, in a cell whose volume the potential had set, and HSE06 was run on the result. A gap lies between a cell's highest filled and lowest empty levels at Γ, so tail and defect states count. The formation energy is from the elements' crystals and O₂ and N₂ molecules, with no correction. The quench is many orders of magnitude faster than any real melt's, and the glass has no hydrogen or pores, so a deposited film may be denser or lighter. This composition may crystallise or unmix when it is really melted.", "check_against_measurements": "None of these values has been checked against measurements.", "atoms_in_the_cell": {"O": 54, "Si": 25, "Ti": 2}, "shows_crystalline_order": false, "formation_energy_ev_per_atom": -2.928, "r2scan_gap_ev": 4.35, "hse06_gap_ev": 5.744, "relaxation": {"converged": true, "steps": 7, "energy_change_ev": -0.085, "largest_force_left_ev_per_angstrom": 0.057}, "structure_from_the_learned_potential": {"cubic_cell_side_angstrom": 10.796, "positions_angstrom": {"O": [[4.993, 5.724, 2.271], [2.924, 8.083, 8.744], [6.683, 7.227, 1.059], [10.746, 6.873, 9.164], [0.053, 8.801, 0.29], [8.552, 4.918, 7.903], [1.726, 4.828, 2.715], [9.017, 3.997, 4.788], [5.776, 4.161, 8.68], [2.959, 3.134, 4.243], [3.717, 6.464, 4.562], [4.718, 8.294, 2.359], [4.15, 3.592, 6.598], [1.383, 2.442, 10.022], [5.538, 9.964, 4.339], [6.541, 7.265, 4.308], [10.173, 5.835, 3.384], [5.45, 4.062, 4.439], [8.403, 9.393, 4.782], [0.448, 4.292, 8.564], [4.282, 7.071, 0.02], [8.741, 6.767, 5.392], [0.803, 0.414, 0.667], [3.099, 9.117, 4.208], [9.321, 1.216, 4.377], [7.846, 0.527, 9.06], [9.019, 2.95, 2.385], [10.758, 5.521, 6.104], [7.112, 6.245, 9.512], [10.336, 10.449, 9.186], [8.889, 10.69, 0.56], [7.774, 4.768, 0.869], [7.634, 2.218, 0.314], [0.668, 6.439, 1.048], [9.061, 6.983, 0.321], [7.086, 8.378, 6.734], [9.303, 0.101, 6.81], [0.412, 2.876, 3.909], [9.938, 2.087, 8.487], [9.904, 3.515, 10.742], [1.447, 7.327, 3.495], [4.204, 10.78, 2.256], [1.978, 2.395, 1.879], [7.143, 0.833, 5.557], [6.08, 0.183, 0.308], [4.684, 1.516, 5.159], [3.536, 5.774, 7.765], [5.337, 10.396, 6.95], [4.509, 7.956, 6.649], [2.052, 7.554, 6.185], [3.857, 9.608, 10.697], [5.521, 8.613, 8.941], [3.479, 1.269, 0.147], [6.087, 5.669, 6.935]], "Si": [[9.602, 2.744, 3.884], [0.793, 6.126, 2.629], [10.585, 7.26, 10.746], [7.656, 6.264, 0.24], [2.567, 7.624, 4.616], [5.128, 7.074, 1.408], [5.643, 0.294, 5.51], [7.581, 0.662, 10.677], [1.778, 3.296, 3.181], [3.185, 7.313, 7.335], [4.148, 8.33, 9.794], [8.59, 3.372, 0.895], [7.675, 7.977, 5.253], [9.322, 0.593, 8.336], [9.652, 5.517, 4.897], [5.66, 8.848, 7.339], [0.009, 3.049, 9.467], [4.479, 0.096, 0.648], [8.582, 0.138, 5.348], [4.323, 3.072, 5.07], [7.006, 5.227, 8.266], [1.922, 1.601, 0.492], [4.776, 4.759, 7.49], [4.374, 9.547, 3.294], [10.412, 10.308, 0.012]], "Ti": [[10.288, 5.612, 7.869], [5.335, 5.868, 4.049]]}}, "structure_relaxed_by_dft": {"cubic_cell_side_angstrom": 10.796, "positions_angstrom": {"O": [[5.038, 5.736, 2.266], [2.951, 8.062, 8.742], [6.736, 7.253, 1.055], [10.754, 6.84, 9.159], [0.025, 8.769, 0.295], [8.546, 4.912, 7.906], [1.787, 4.822, 2.692], [8.976, 4.052, 4.788], [5.769, 4.17, 8.703], [2.928, 3.129, 4.273], [3.745, 6.462, 4.56], [4.771, 8.306, 2.359], [4.156, 3.552, 6.628], [1.357, 2.463, 10.067], [5.561, 9.992, 4.329], [6.549, 7.275, 4.331], [10.225, 5.816, 3.381], [5.416, 4.085, 4.458], [8.407, 9.439, 4.777], [0.418, 4.239, 8.537], [4.341, 7.08, 0.011], [8.783, 6.82, 5.365], [0.78, 0.379, 0.631], [3.139, 9.109, 4.213], [9.303, 1.27, 4.388], [7.81, 0.473, 9.044], [8.974, 2.976, 2.39], [10.763, 5.526, 6.11], [7.112, 6.266, 9.488], [10.309, 10.396, 9.166], [8.871, 10.68, 0.536], [7.683, 4.742, 0.835], [7.641, 2.203, 0.273], [0.722, 6.444, 1.046], [9.101, 6.864, 0.336], [7.108, 8.401, 6.73], [9.299, 0.147, 6.801], [0.368, 2.964, 3.919], [9.872, 2.059, 8.594], [9.877, 3.575, 10.767], [1.483, 7.314, 3.502], [4.196, 10.779, 2.254], [1.922, 2.331, 1.924], [7.132, 0.87, 5.569], [6.053, 0.2, 0.3], [4.667, 1.515, 5.137], [3.559, 5.767, 7.746], [5.333, 10.404, 6.937], [4.535, 7.961, 6.652], [2.088, 7.544, 6.181], [3.849, 9.598, 10.704], [5.529, 8.643, 8.932], [3.442, 1.259, 0.156], [6.096, 5.634, 6.916]], "Si": [[9.563, 2.8, 3.887], [0.84, 6.116, 2.625], [10.604, 7.216, 10.741], [7.658, 6.243, 0.218], [2.6, 7.625, 4.616], [5.177, 7.09, 1.4], [5.637, 0.311, 5.509], [7.562, 0.647, 10.656], [1.761, 3.295, 3.192], [3.222, 7.305, 7.328], [4.168, 8.335, 9.789], [8.549, 3.377, 0.891], [7.688, 8.011, 5.241], [9.296, 0.565, 8.35], [9.676, 5.544, 4.893], [5.678, 8.867, 7.332], [10.764, 3.04, 9.514], [4.455, 0.098, 0.647], [8.571, 0.185, 5.349], [4.304, 3.078, 5.084], [6.996, 5.224, 8.264], [1.885, 1.577, 0.51], [4.787, 4.739, 7.492], [4.4, 9.555, 3.294], [10.384, 10.272, 10.785]], "Ti": [[10.277, 5.568, 7.877], [5.354, 5.873, 4.043]]}}, "run_times": ["a learned potential's quench at 7 K/ps in LAMMPS, 4 melts to a run, 4 runs (399 atoms): 3,193 to 4,071 s each on 4 vCPUs (AMD EPYC, Intel Xeon).", "a learned potential's quench of 6 small cells in LAMMPS (81 atoms): 198 s on 4 vCPUs (Intel Xeon).", "r²SCAN relaxation, 6 runs (81 atoms): 24 to 135 s each on 16 vCPUs (AMD EPYC, Intel Xeon).", "r²SCAN single point, 6 runs (81 atoms): 4 to 68 s each on 16 vCPUs (AMD EPYC, Intel Xeon).", "HSE06 single point, 6 runs (81 atoms): 13 to 21 s each on 16 vCPUs (AMD EPYC)."]}